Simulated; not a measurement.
{"series": "Core-level shifts of the host's atoms around a guest on a site of Zr in zircon, ZrSiO₄", "what_changes": "the guest and the charge, and with them at times the shape or the kind of site", "about": "These values are gathered from the members' own records, and the series may have further members that aren't given here. A pair of members is compared in the methods that have both. The methods disagree on it if two put it in opposite orders, each by more than any stated margin, and it's otherwise too close to tell if one is within that margin. Signs are counted likewise. A percentage is null where the mean size is within the margin. Agreement between methods doesn't show that they're right.", "quantities": [{"quantity": "the O 1s shift of any O that is bonded to H, or else of the defect's own O, or else of the one whose bonds it changes most, or if our count of bonds finds none, of the one within 5.5 Å that has the largest initial-state shift, against its own site in the perfect crystal (or, if it's on none, the mean of the sites), in eV", "methods_and_checks": ["Each is a ΔSCF shift in VASP, with a whole core hole, on r²SCAN's structure in a cell of 180 sites, and is positive for a higher binding energy. A small v is a vacancy. This method missed its lab check: r²SCAN's shifts of hosts' atoms were a mean 56% off those measured for the same bonds at surfaces, at interfaces and in films, mostly too large at charged defects and too small at neutral ones, and its shifts of guests were 89% off. That of Si–H in silicon had the wrong sign, and no metal's line was checked."], "members": [{"member": "La_Zr(-1)", "note": "The O is on or near a site of its own, 2.3 Å from the nearest part of the defect, and has 1 Si at 1.60 Å, 1 Zr at 2.16 Å and 1 La at 2.32 Å.", "r²SCAN": -0.64, "HSE06": -0.66, "PBEsol": -0.62}, {"member": "Y_Zr(-1)", "note": "The O is on or near a site of its own, 2.2 Å from the nearest part of the defect, and has 1 Si at 1.61 Å, 1 Zr at 2.19 Å and 1 Y at 2.23 Å.", "r²SCAN": -0.59, "HSE06": -0.61, "PBEsol": -0.57}], "agreement": {"margin": 0.1, "all methods": {"on_each_member's_sign": {"agree": 2, "disagree": 0}, "on_each_pair's_order": {"agree": 0, "disagree": 0, "too_close_to_tell": 1}}, "HSE06 against r²SCAN": {"on_each_member's_sign": {"agree": 2, "disagree": 0}, "on_each_pair's_order": {"agree": 0, "disagree": 0, "too_close_to_tell": 1}, "mean_difference": -0.02, "mean_absolute_difference_as_percent_of_the_mean_size": 3.3, "mean_absolute_difference_in_changes_between_members_as_percent_of_their_mean_size": null}, "PBEsol against r²SCAN": {"on_each_member's_sign": {"agree": 2, "disagree": 0}, "on_each_pair's_order": {"agree": 0, "disagree": 0, "too_close_to_tell": 1}, "mean_difference": 0.02, "mean_absolute_difference_as_percent_of_the_mean_size": 3.3, "mean_absolute_difference_in_changes_between_members_as_percent_of_their_mean_size": null}}}, {"quantity": "the Si 2p shift of the defect's own Si, or else of the one whose bonds it changes most, or if our count of bonds finds none, of the one within 5.5 Å that has the largest initial-state shift, against its own site in the perfect crystal (or, if it's on none, the mean of the sites), in eV", "methods_and_checks": ["Each is a ΔSCF shift in VASP, with a whole core hole, on r²SCAN's structure in a cell of 180 sites, and is positive for a higher binding energy. A small v is a vacancy. This method missed its lab check: r²SCAN's shifts of hosts' atoms were a mean 56% off those measured for the same bonds at surfaces, at interfaces and in films, mostly too large at charged defects and too small at neutral ones, and its shifts of guests were 89% off. That of Si–H in silicon had the wrong sign, and no metal's line was checked. In our tests on a few gas molecules, the frozen core of this PAW file for Si made Si 2p shifts about 10% larger than all-electron ΔSCF's in PySCF with bonds to F or Cl, and about 20% with bonds to O."], "members": [{"member": "La_Zr(-1)", "note": "The Si is on or near a site of its own, 3.1 Å from the nearest part of the defect, and has 4 O at 1.61 to 1.63 Å. It was chosen for its initial-state shift.", "r²SCAN": -0.45, "HSE06": -0.46, "PBEsol": -0.43}, {"member": "Y_Zr(-1)", "note": "The Si is on or near a site of its own, 3.0 Å from the nearest part of the defect, and has 4 O at 1.61 to 1.63 Å. It was chosen for its initial-state shift.", "r²SCAN": -0.43, "HSE06": -0.44, "PBEsol": -0.41}], "agreement": {"margin": 0.1, "all methods": {"on_each_member's_sign": {"agree": 2, "disagree": 0}, "on_each_pair's_order": {"agree": 0, "disagree": 0, "too_close_to_tell": 1}}, "HSE06 against r²SCAN": {"on_each_member's_sign": {"agree": 2, "disagree": 0}, "on_each_pair's_order": {"agree": 0, "disagree": 0, "too_close_to_tell": 1}, "mean_difference": -0.01, "mean_absolute_difference_as_percent_of_the_mean_size": 2.3, "mean_absolute_difference_in_changes_between_members_as_percent_of_their_mean_size": null}, "PBEsol against r²SCAN": {"on_each_member's_sign": {"agree": 2, "disagree": 0}, "on_each_pair's_order": {"agree": 0, "disagree": 0, "too_close_to_tell": 1}, "mean_difference": 0.02, "mean_absolute_difference_as_percent_of_the_mean_size": 4.5, "mean_absolute_difference_in_changes_between_members_as_percent_of_their_mean_size": null}}}, {"quantity": "the Zr 3d shift of the defect's own Zr, or else of the one whose bonds it changes most, or if our count of bonds finds none, of the one within 5.5 Å that has the largest initial-state shift, against its own site in the perfect crystal (or, if it's on none, the mean of the sites), in eV", "methods_and_checks": ["Each is a ΔSCF shift in VASP, with a whole core hole, on r²SCAN's structure in a cell of 180 sites, and is positive for a higher binding energy. A small v is a vacancy. This method missed its lab check: r²SCAN's shifts of hosts' atoms were a mean 56% off those measured for the same bonds at surfaces, at interfaces and in films, mostly too large at charged defects and too small at neutral ones, and its shifts of guests were 89% off. That of Si–H in silicon had the wrong sign, and no metal's line was checked."], "members": [{"member": "La_Zr(-1)", "note": "The Zr is on or near a site of its own, 3.7 Å from the nearest part of the defect, and has 8 O at 2.12 to 2.39 Å. It was chosen for its initial-state shift.", "r²SCAN": -0.28, "HSE06": -0.29, "PBEsol": -0.27}, {"member": "Y_Zr(-1)", "note": "The Zr is on or near a site of its own, 3.6 Å from the nearest part of the defect, and has 8 O at 2.10 to 2.34 Å. It was chosen for its initial-state shift.", "r²SCAN": -0.3, "HSE06": -0.31, "PBEsol": -0.29}], "agreement": {"margin": 0.1, "all methods": {"on_each_member's_sign": {"agree": 2, "disagree": 0}, "on_each_pair's_order": {"agree": 0, "disagree": 0, "too_close_to_tell": 1}}, "HSE06 against r²SCAN": {"on_each_member's_sign": {"agree": 2, "disagree": 0}, "on_each_pair's_order": {"agree": 0, "disagree": 0, "too_close_to_tell": 1}, "mean_difference": -0.01, "mean_absolute_difference_as_percent_of_the_mean_size": 3.4, "mean_absolute_difference_in_changes_between_members_as_percent_of_their_mean_size": null}, "PBEsol against r²SCAN": {"on_each_member's_sign": {"agree": 2, "disagree": 0}, "on_each_pair's_order": {"agree": 0, "disagree": 0, "too_close_to_tell": 1}, "mean_difference": 0.01, "mean_absolute_difference_as_percent_of_the_mean_size": 3.4, "mean_absolute_difference_in_changes_between_members_as_percent_of_their_mean_size": null}}}]}